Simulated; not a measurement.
{"formula": "Ca3B2S6", "space_group": "C2/c", "property": "infrared spectrum", "method": {"name": "r²SCAN, from the harmonic vibrations at Γ and the Born charges", "program": "dft", "known_error": "In our tests of r²SCAN on 200 measured infrared and Raman lines of 41 crystals, half of the frequencies were within 1.6% and nine in ten within 7%, soft ones worst, but no intensity was compared with a measurement."}, "notes": ["By symmetry, the optical modes are 16Ag + 17Bg, seen in Raman spectra alone; and 15Au + 15Bu, seen in infrared spectra alone.", "Only a few kinds of bond are examined in naming a mode's motion, so it may also stretch others.", "The lines are at their harmonic, transverse frequencies. Stability away from Γ wasn't calculated. Intensities are areas, averaged over directions and for a mole of the formula as it's written. A relative one has the largest as 100, and is null where symmetry forbids the line. Brackets give the direction of the field that is absorbed. Only the main shares of the kinetic energy are given.", "The remaining notes are on the crystal's structure and ground state.", "The gap in r²SCAN is typically 20 to 30% too narrow, by our tests."], "values": {"infrared_active_lines": 30, "strongest_line_cm-1": 875, "its_intensity_km_per_mol": 980, "total_intensity_km_per_mol": 5019, "highest_polar_longitudinal_frequency_cm-1": 904, "lines": [{"frequency_cm-1": 45, "symmetry": "Ag", "relative_intensity": null, "raman_active": true, "kinetic_energy": "S 56%, Ca 37%", "motion": "shifts BS₃ groups"}, {"frequency_cm-1": 80, "symmetry": "Bu (⊥ b)", "relative_intensity": 2, "raman_active": false, "kinetic_energy": "S 50%, Ca 45%"}, {"frequency_cm-1": 81, "symmetry": "Bg", "relative_intensity": null, "raman_active": true, "kinetic_energy": "S 52%, Ca 42%"}, {"frequency_cm-1": 82, "symmetry": "Au (∥ b)", "relative_intensity": 0, "raman_active": false, "kinetic_energy": "S 62%, Ca 31%", "motion": "shifts BS₃ groups"}, {"frequency_cm-1": 84, "symmetry": "Bg", "relative_intensity": null, "raman_active": true, "kinetic_energy": "Ca 48%, S 47%"}, {"frequency_cm-1": 86, "symmetry": "Ag", "relative_intensity": null, "raman_active": true, "kinetic_energy": "S 56%, Ca 40%"}, {"frequency_cm-1": 95, "symmetry": "Au (∥ b)", "relative_intensity": 0, "raman_active": false, "kinetic_energy": "S 78%, Ca 20%", "motion": "turns BS₃ groups"}, {"frequency_cm-1": 101, "symmetry": "Bg", "relative_intensity": null, "raman_active": true, "kinetic_energy": "Ca 53%, S 43%"}, {"frequency_cm-1": 103, "symmetry": "Au (∥ b)", "relative_intensity": 0, "raman_active": false, "kinetic_energy": "S 49%, Ca 49%"}, {"frequency_cm-1": 107, "symmetry": "Bu (⊥ b)", "relative_intensity": 13, "raman_active": false, "kinetic_energy": "S 59%, Ca 40%"}, {"frequency_cm-1": 108, "symmetry": "Ag", "relative_intensity": null, "raman_active": true, "kinetic_energy": "Ca 57%, S 42%"}, {"frequency_cm-1": 112, "symmetry": "Bg", "relative_intensity": null, "raman_active": true, "kinetic_energy": "Ca 50%, S 48%"}, {"frequency_cm-1": 120, "symmetry": "Au (∥ b)", "relative_intensity": 0, "raman_active": false, "kinetic_energy": "S 66%, Ca 31%"}, {"frequency_cm-1": 124, "symmetry": "Bu (⊥ b)", "relative_intensity": 5, "raman_active": false, "kinetic_energy": "Ca 56%, S 43%"}, {"frequency_cm-1": 126, "symmetry": "Ag", "relative_intensity": null, "raman_active": true, "kinetic_energy": "S 64%, Ca 33%"}, {"frequency_cm-1": 134, "symmetry": "Ag", "relative_intensity": null, "raman_active": true, "kinetic_energy": "S 82%, Ca 16%", "motion": "turns BS₃ groups"}, {"frequency_cm-1": 135, "symmetry": "Bg", "relative_intensity": null, "raman_active": true, "kinetic_energy": "S 56%, Ca 40%"}, {"frequency_cm-1": 148, "symmetry": "Bu (⊥ b)", "relative_intensity": 24, "raman_active": false, "kinetic_energy": "S 58%, Ca 38%"}, {"frequency_cm-1": 158, "symmetry": "Au (∥ b)", "relative_intensity": 41, "raman_active": false, "kinetic_energy": "Ca 61%, S 33%"}, {"frequency_cm-1": 158, "symmetry": "Bg", "relative_intensity": null, "raman_active": true, "kinetic_energy": "S 66%, Ca 33%"}, {"frequency_cm-1": 161, "symmetry": "Ag", "relative_intensity": null, "raman_active": true, "kinetic_energy": "Ca 65%, S 32%"}, {"frequency_cm-1": 164, "symmetry": "Bu (⊥ b)", "relative_intensity": 41, "raman_active": false, "kinetic_energy": "S 53%, Ca 44%"}, {"frequency_cm-1": 165, "symmetry": "Ag", "relative_intensity": null, "raman_active": true, "kinetic_energy": "S 78%", "motion": "shifts BS₃ groups"}, {"frequency_cm-1": 167, "symmetry": "Au (∥ b)", "relative_intensity": 1, "raman_active": false, "kinetic_energy": "S 70%, Ca 30%", "motion": "turns BS₃ groups"}, {"frequency_cm-1": 168, "symmetry": "Bg", "relative_intensity": null, "raman_active": true, "kinetic_energy": "S 60%, Ca 36%"}, {"frequency_cm-1": 172, "symmetry": "Bu (⊥ b)", "relative_intensity": 9, "raman_active": false, "kinetic_energy": "S 58%, Ca 41%"}, {"frequency_cm-1": 173, "symmetry": "Bg", "relative_intensity": null, "raman_active": true, "kinetic_energy": "S 69%, Ca 31%", "motion": "turns BS₃ groups"}, {"frequency_cm-1": 174, "symmetry": "Au (∥ b)", "relative_intensity": 7, "raman_active": false, "kinetic_energy": "S 66%, Ca 33%", "motion": "turns BS₃ groups"}, {"frequency_cm-1": 177, "symmetry": "Ag", "relative_intensity": null, "raman_active": true, "kinetic_energy": "S 61%, Ca 38%"}, {"frequency_cm-1": 183, "symmetry": "Ag", "relative_intensity": null, "raman_active": true, "kinetic_energy": "S 70%, Ca 26%"}, {"frequency_cm-1": 184, "symmetry": "Bu (⊥ b)", "relative_intensity": 43, "raman_active": false, "kinetic_energy": "Ca 70%, S 27%"}, {"frequency_cm-1": 187, "symmetry": "Au (∥ b)", "relative_intensity": 12, "raman_active": false, "kinetic_energy": "S 58%, Ca 38%"}, {"frequency_cm-1": 193, "symmetry": "Bg", "relative_intensity": null, "raman_active": true, "kinetic_energy": "S 64%, Ca 33%"}, {"frequency_cm-1": 199, "symmetry": "Bu (⊥ b)", "relative_intensity": 4, "raman_active": false, "kinetic_energy": "Ca 80%, S 20%"}, {"frequency_cm-1": 211, "symmetry": "Bg", "relative_intensity": null, "raman_active": true, "kinetic_energy": "Ca 71%, S 24%"}, {"frequency_cm-1": 211, "symmetry": "Bu (⊥ b)", "relative_intensity": 0, "raman_active": false, "kinetic_energy": "S 89%", "motion": "turns BS₃ groups"}, {"frequency_cm-1": 217, "symmetry": "Ag", "relative_intensity": null, "raman_active": true, "kinetic_energy": "Ca 74%, S 25%"}, {"frequency_cm-1": 218, "symmetry": "Au (∥ b)", "relative_intensity": 2, "raman_active": false, "kinetic_energy": "Ca 59%, S 34%"}, {"frequency_cm-1": 223, "symmetry": "Bg", "relative_intensity": null, "raman_active": true, "kinetic_energy": "Ca 56%, S 39%"}, {"frequency_cm-1": 283, "symmetry": "Ag", "relative_intensity": null, "raman_active": true, "kinetic_energy": "S 95%", "motion": "bends BS₃ groups"}, {"frequency_cm-1": 288, "symmetry": "Au (∥ b)", "relative_intensity": 5, "raman_active": false, "kinetic_energy": "S 87%", "motion": "bends BS₃ groups"}, {"frequency_cm-1": 305, "symmetry": "Bu (⊥ b)", "relative_intensity": 10, "raman_active": false, "kinetic_energy": "S 93%", "motion": "bends BS₃ groups"}, {"frequency_cm-1": 309, "symmetry": "Bg", "relative_intensity": null, "raman_active": true, "kinetic_energy": "S 96%", "motion": "bends BS₃ groups"}, {"frequency_cm-1": 315, "symmetry": "Ag", "relative_intensity": null, "raman_active": true, "kinetic_energy": "S 95%", "motion": "bends BS₃ groups"}, {"frequency_cm-1": 316, "symmetry": "Au (∥ b)", "relative_intensity": 5, "raman_active": false, "kinetic_energy": "S 95%", "motion": "bends BS₃ groups"}, {"frequency_cm-1": 317, "symmetry": "Bg", "relative_intensity": null, "raman_active": true, "kinetic_energy": "S 93%", "motion": "bends BS₃ groups"}, {"frequency_cm-1": 318, "symmetry": "Bu (⊥ b)", "relative_intensity": 0, "raman_active": false, "kinetic_energy": "S 94%", "motion": "bends BS₃ groups"}, {"frequency_cm-1": 454, "symmetry": "Bu (⊥ b)", "relative_intensity": 0, "raman_active": false, "kinetic_energy": "S 93%", "motion": "stretches B–S symmetrically"}, {"frequency_cm-1": 454, "symmetry": "Bg", "relative_intensity": null, "raman_active": true, "kinetic_energy": "B 69%, S 31%", "motion": "bends BS₃ groups"}, {"frequency_cm-1": 456, "symmetry": "Au (∥ b)", "relative_intensity": 2, "raman_active": false, "kinetic_energy": "S 100%", "motion": "stretches B–S symmetrically"}, {"frequency_cm-1": 459, "symmetry": "Ag", "relative_intensity": null, "raman_active": true, "kinetic_energy": "S 98%", "motion": "stretches B–S symmetrically"}, {"frequency_cm-1": 459, "symmetry": "Bg", "relative_intensity": null, "raman_active": true, "kinetic_energy": "S 80%, B 19%", "motion": "stretches B–S symmetrically"}, {"frequency_cm-1": 461, "symmetry": "Bu (⊥ b)", "relative_intensity": 3, "raman_active": false, "kinetic_energy": "B 82%, S 18%", "motion": "bends BS₃ groups"}, {"frequency_cm-1": 462, "symmetry": "Ag", "relative_intensity": null, "raman_active": true, "kinetic_energy": "B 86%", "motion": "bends BS₃ groups"}, {"frequency_cm-1": 469, "symmetry": "Au (∥ b)", "relative_intensity": 0, "raman_active": false, "kinetic_energy": "B 88%", "motion": "bends BS₃ groups"}, {"frequency_cm-1": 810, "symmetry": "Ag", "relative_intensity": null, "raman_active": true, "kinetic_energy": "B 83%, S 17%", "motion": "stretches B–S antisymmetrically"}, {"frequency_cm-1": 811, "symmetry": "Bg", "relative_intensity": null, "raman_active": true, "kinetic_energy": "B 83%, S 17%", "motion": "stretches B–S antisymmetrically"}, {"frequency_cm-1": 812, "symmetry": "Bu (⊥ b)", "relative_intensity": 36, "raman_active": false, "kinetic_energy": "B 83%, S 17%", "motion": "stretches B–S antisymmetrically"}, {"frequency_cm-1": 816, "symmetry": "Au (∥ b)", "relative_intensity": 78, "raman_active": false, "kinetic_energy": "B 83%, S 17%", "motion": "stretches B–S antisymmetrically"}, {"frequency_cm-1": 875, "symmetry": "Bu (⊥ b)", "relative_intensity": 100, "raman_active": false, "kinetic_energy": "B 85%", "motion": "stretches B–S antisymmetrically"}, {"frequency_cm-1": 877, "symmetry": "Au (∥ b)", "relative_intensity": 65, "raman_active": false, "kinetic_energy": "B 85%, S 15%", "motion": "stretches B–S antisymmetrically"}, {"frequency_cm-1": 879, "symmetry": "Ag", "relative_intensity": null, "raman_active": true, "kinetic_energy": "B 85%", "motion": "stretches B–S antisymmetrically"}, {"frequency_cm-1": 893, "symmetry": "Bg", "relative_intensity": null, "raman_active": true, "kinetic_energy": "B 84%, S 15%", "motion": "stretches B–S antisymmetrically"}]}, "structure": {"cell": {"a": 9.696, "b": 6.46, "c": 14.965, "beta": 103.73}, "sites": [["Ca", "4e", 0, 0.0265, 0.25], ["Ca", "8f", 0.1627, 0.479, 0.5869], ["B", "8f", 0.1392, 0.3862, 0.8655], ["S", "8f", 0.0703, 0.1878, 0.9305], ["S", "8f", 0.1102, 0.346, 0.3941], ["S", "8f", 0.226, 0.2904, 0.7793]], "relaxed_in": "r²SCAN", "starting_structure": "a guess, made by putting other elements into another crystal's structure, and relaxing or resizing it with learned potentials"}, "ground_state": {"method": "r²SCAN", "program": "dft", "energy_above_hull_meV_per_atom": 35, "magnetic_order": "none"}, "notes_on_the_results": {"notes": ["The Born charges, as means over directions and each element's atoms, are 2.48 for Ca, 1.48 for B and −1.73 for S. A line's dipole needn't follow from the mean Born charges, since their principal values run from −0.07 to 2.69 for B and from −2.50 to −1.23 for S."]}, "run_times": {"this_property": ["r²SCAN DFPT Γ-point phonons, permittivity and Born charges with their ground state (22 atoms, 36 k-points, further k-points of its own for the field's response): 94 s on 16 vCPUs (Intel Xeon)."]}}